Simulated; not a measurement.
{"formula": "Fr2NbI2Br4", "space_group": "I4/mmm", "property": "Bader charges", "method": {"name": "r²SCAN+rVV10, with Bader's analysis of the density", "program": "our DFT code", "known_error": "In our tests on over 100 crystals, our DFT code's and VASP's mean charges of an element differed by 0.01 e in the median, and by about 0.3 e at most, in perchlorates, where our DFT code's match a calculation with all the electrons."}, "notes": ["Sites are numbered by element in the order of the structure's list, and are given only where an element's atoms differ by 0.05 e or more.", "A range is over the atoms of one site, which the magnetic order or its distortion makes unlike.", "A Bader charge is not an oxidation state: in a salt it's usually smaller, and in an alloy it also counts how the atoms share the space.", "Our own script averages the atoms' charges, and gives any maximum of the density on a bond between two like atoms of a non-metal or metalloid to those atoms.", "The values leave out spin–orbit coupling.", "The remaining notes are on the crystal's structure and ground state.", "Nearly all the compounds of Fr from which the hull is built are copies of like elements' compounds, so a missing competing phase is likelier than usual.", "Without a U, the gap in r²SCAN+rVV10 of a compound with moments on an open d shell can be several times too narrow.", "r²SCAN+rVV10 can choose the wrong magnetic order, or give one to a crystal that really has none."], "caution": "The crystal's structure or ground state is in some doubt; see the notes after the results.", "values": {"mean_charges_e": {"Fr": 0.85, "Nb": 1.88, "I": -0.56, "Br": -0.62}, "charges_of_unlike_sites_e": {"Br": {"from": -0.65, "to": -0.59}}, "mean_basin_volumes_Å3": {"Fr": 42.1, "Nb": 13.9, "I": 46.6, "Br": 38.0}}, "structure": {"cell": {"a": 7.909, "c": 11.002}, "sites": [["Fr", "4d", 0, 0.5, 0.25], ["Nb", "2a", 0, 0, 0], ["I", "4e", 0, 0, 0.2572], ["Br", "8h", 0.2308, 0.2308, 0]], "relaxed_in": "r²SCAN+rVV10", "starting_structure": "a guess, made by putting other elements into another crystal's structure, with its cell estimated from like compounds, by learned potentials and a fit to DFT's volumes"}, "ground_state": {"method": "r²SCAN+rVV10", "program": "our DFT code", "energy_above_hull_meV_per_atom": 5, "magnetic_order": "ferromagnetic", "kind_of_order_is_decided_in_this_method": false}, "notes_on_the_results": {"notes": ["The remaining notes are on the crystal's structure and ground state.", "The magnetic order is undecided, since the lowest states are too close to rank with confidence.", "A distortion to a lower symmetry strains the crystal by up to 2.8% and shifts atoms by up to 0.04 Å, which is averaged out in the structure that is given."]}, "run_times": {"this_property": ["Our DFT code, r²SCAN+rVV10 single point with Bader charges (18 atoms, 150 k-points, spin-polarised): 2.9 min on 16 vCPUs (Intel Xeon)."]}}